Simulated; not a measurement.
{"material": "amorphous Si₉₁Ti₉ oxynitride with 12% N", "family": "silicate, aluminate and oxynitride glasses", "design": {"Al": 0, "Mg": 0, "Sr": 0, "La": 0, "Y": 0, "Sc": 0, "Ta": 0, "Ti": 9, "nitrogen": 12}, "nominal_atomic_percent": {"Si": 31.52, "Ti": 3.12, "O": 57.52, "N": 7.84}, "method": "One small cell of this glass, which a learned potential quenched from the melt. r²SCAN in the DFT code relaxed the atoms without spin, in a cell whose volume the potential had set, and HSE06 was run on the result. A gap lies between a cell's highest filled and lowest empty levels at Γ, so tail and defect states count. The formation energy is from the elements' crystals and O₂ and N₂ molecules, with no correction. The quench is many orders of magnitude faster than any real melt's, and the glass has no hydrogen or pores, so a deposited film may be denser or lighter. This composition may crystallise, unmix or lose nitrogen when it is really melted.", "check_against_measurements": "None of these values has been checked against measurements.", "atoms_in_the_cell": {"N": 6, "O": 45, "Si": 25, "Ti": 2}, "shows_crystalline_order": false, "formation_energy_ev_per_atom": -2.644, "r2scan_gap_ev": 3.245, "hse06_gap_ev": 4.445, "relaxation": {"converged": true, "steps": 8, "energy_change_ev": -0.112, "largest_force_left_ev_per_angstrom": 0.062}, "structure_from_the_learned_potential": {"cubic_cell_side_angstrom": 10.414, "positions_angstrom": {"N": [[6.268, 0.037, 1.032], [6.456, 6.868, 6.678], [7.399, 2.491, 2.991], [1.425, 6.052, 4.723], [9.668, 3.293, 1.21], [8.702, 7.575, 8.431]], "O": [[1.822, 1.733, 1.023], [1.262, 2.196, 8.564], [5.93, 2.721, 7.98], [7.792, 9.238, 6.421], [2.564, 0.069, 7.594], [4.552, 10.218, 9.352], [0.612, 6.939, 7.189], [0.208, 5.711, 2.25], [8.956, 8.618, 0.49], [3.669, 5.938, 6.576], [3.369, 10.326, 2.124], [1.147, 4.587, 6.624], [0.593, 8.642, 9.354], [9.57, 0.273, 4.908], [0.867, 9.765, 1.278], [6.899, 4.641, 4.79], [1.045, 4.44, 10.336], [2.442, 4.404, 2.7], [6.332, 0.068, 3.512], [2.567, 6.948, 2.314], [4.669, 5.834, 0.933], [1.184, 1.66, 5.937], [5.039, 8.004, 2.347], [5.816, 2.377, 5.411], [7.632, 4.569, 7.363], [4.488, 5.769, 3.562], [3.295, 3.942, 5.054], [9.056, 5.902, 5.708], [8.834, 0.825, 2.048], [3.507, 2.427, 7.07], [9.798, 0.614, 9.843], [5.0, 3.294, 3.181], [6.919, 6.925, 0.109], [4.181, 8.377, 7.312], [9.286, 5.934, 0.102], [8.461, 2.887, 9.077], [4.88, 6.338, 8.83], [7.217, 0.707, 9.176], [10.05, 2.583, 3.862], [6.475, 8.799, 8.781], [6.442, 4.471, 9.806], [1.373, 0.693, 3.495], [8.937, 1.083, 7.298], [5.09, 0.394, 6.88], [10.305, 9.343, 6.981]], "Si": [[4.071, 9.916, 7.797], [3.811, 4.281, 3.569], [10.205, 4.877, 0.905], [5.075, 2.018, 6.798], [1.605, 5.816, 3.032], [0.376, 1.317, 4.584], [7.334, 8.133, 7.546], [7.099, 3.665, 8.568], [1.853, 0.426, 1.987], [6.355, 3.217, 4.13], [7.466, 5.515, 6.069], [6.139, 10.102, 9.761], [5.723, 5.893, 10.125], [7.211, 0.832, 2.339], [10.248, 9.537, 0.082], [4.179, 6.665, 2.239], [10.288, 8.095, 7.997], [9.074, 2.444, 2.537], [0.246, 5.869, 6.014], [2.495, 5.117, 5.82], [8.647, 1.299, 8.856], [2.094, 1.615, 7.29], [9.105, 10.195, 6.354], [4.783, 6.865, 7.3], [8.458, 7.25, 10.121]], "Ti": [[0.752, 2.637, 10.292], [5.069, 9.789, 2.365]]}}, "structure_relaxed_by_dft": {"cubic_cell_side_angstrom": 10.414, "positions_angstrom": {"N": [[6.26, 0.033, 1.014], [6.477, 6.871, 6.688], [7.405, 2.499, 2.999], [1.431, 6.024, 4.725], [9.682, 3.316, 1.2], [8.717, 7.616, 8.421]], "O": [[1.764, 1.779, 1.098], [1.288, 2.175, 8.578], [5.89, 2.678, 8.028], [7.768, 9.275, 6.447], [2.559, 0.053, 7.568], [4.525, 10.211, 9.338], [0.636, 6.962, 7.181], [0.214, 5.742, 2.25], [8.973, 8.597, 0.495], [3.707, 5.936, 6.562], [3.37, 10.359, 2.086], [1.198, 4.624, 6.678], [0.603, 8.652, 9.339], [9.527, 0.297, 4.896], [0.867, 9.766, 1.263], [6.909, 4.652, 4.81], [1.089, 4.447, 10.373], [2.459, 4.44, 2.689], [6.287, 0.111, 3.481], [2.582, 6.975, 2.3], [4.686, 5.843, 0.941], [1.168, 1.661, 5.934], [5.072, 8.01, 2.329], [5.835, 2.391, 5.439], [7.576, 4.544, 7.394], [4.48, 5.789, 3.566], [3.295, 3.948, 5.046], [9.073, 5.857, 5.769], [8.803, 0.837, 2.017], [3.504, 2.399, 7.05], [9.779, 0.601, 9.833], [5.006, 3.305, 3.195], [6.946, 6.909, 0.094], [4.171, 8.362, 7.31], [9.325, 5.922, 0.055], [8.401, 2.847, 9.121], [4.898, 6.32, 8.83], [7.206, 0.634, 9.122], [10.079, 2.564, 3.804], [6.428, 8.753, 8.78], [6.436, 4.45, 9.848], [1.366, 0.621, 3.522], [8.939, 1.114, 7.289], [5.09, 0.374, 6.873], [10.299, 9.358, 6.95]], "Si": [[4.062, 9.903, 7.78], [3.815, 4.295, 3.563], [10.227, 4.897, 0.918], [5.073, 1.997, 6.806], [1.618, 5.845, 3.026], [0.361, 1.309, 4.577], [7.332, 8.151, 7.551], [7.055, 3.632, 8.603], [1.841, 0.424, 1.995], [6.359, 3.228, 4.142], [7.475, 5.501, 6.103], [6.105, 10.078, 9.742], [5.738, 5.885, 10.134], [7.182, 0.855, 2.316], [10.247, 9.53, 0.07], [4.188, 6.681, 2.239], [10.307, 8.122, 7.977], [9.072, 2.445, 2.505], [0.271, 5.868, 6.036], [2.519, 5.12, 5.825], [8.624, 1.271, 8.855], [2.087, 1.604, 7.286], [9.085, 10.217, 6.353], [4.803, 6.862, 7.307], [8.48, 7.242, 10.107]], "Ti": [[0.778, 2.675, 10.309], [5.058, 9.79, 2.347]]}}, "run_times": ["a learned potential's quench at 7 K/ps in LAMMPS, 4 melts to a run, 4 runs (396 to 401 atoms): 3,265 to 3,446 s each on 4 vCPUs (AMD EPYC).", "a learned potential's quench of 6 small cells in LAMMPS (78 atoms): 177 s on 4 vCPUs (AMD EPYC).", "r²SCAN relaxation, 6 runs (78 atoms): 19 to 42 s each on 16 vCPUs (AMD EPYC, Intel Xeon).", "r²SCAN single point, 6 runs (78 atoms): 5 to 9 s each on 16 vCPUs (AMD EPYC, Intel Xeon).", "HSE06 single point, 6 runs (78 atoms): 13 to 32 s each on 16 vCPUs (AMD EPYC, Intel Xeon)."]}